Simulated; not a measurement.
{"material": "Fm-3m Mg₂Si(111) on Fm-3m PbSe(111)", "family": "junctions of semiconductors and insulators", "design": {"substrate": "PbSe", "film": "Mg2Si", "fit": 1}, "method": "One abrupt interface between two stoichiometric slabs in vacuum, at 0 K, with the film strained to the substrate. Indices are on the axes of each space group's standard setting. Each crystal was relaxed beforehand in r²SCAN+rVV10 in VASP. The learned potential PET-MAD ranked its faces and endings, and with D3 chose the arrangement, and but for magnetic metals and some other magnets set the film's thinning and inner displacements and each slab's far face, which DFT holds as they are. r²SCAN+rVV10 in our DFT code (PAW, 480 eV, dipole correction) relaxed up to 6 Å on each side of the interface, and the same atoms of each slab alone, for up to three pairs of endings. The values are those of the pair with the highest work of separation less the cost of its two cuts, which is the potential's less what the bare slabs gain in DFT. Band edges are those of the unstrained bulk crystals in HSE06, plus any spin–orbit shift, lined up by the atoms' potentials in each slab's middle, and followed to the interface along any field there. The spin–orbit shifts of PbSe are HSE06's own, on that build. They're how far the whole zone's edges move, against the mean potential, when the coupling is turned on.", "check_against_measurements": {"summary": "The valence offsets were compared with published measurements on 103 pairs, whatever face was measured, and the conduction offsets on 40, many of them derived from measured gaps. They were 0.91 and 0.93 eV off (root mean square). Half of the valence offsets were within 0.38 eV, but 19 missed by over 1 eV, and the worst by 3.9 eV. Sorted afterwards, those with a face that is said to be made neutral by a partly filled plane, or with a warning of a field, did no better than predicting no change, and those with a gap of over 6 eV were about 1.2 eV off. The work and the dipole are unchecked. About a fifth of the library was added after this comparison: most of its magnets, ordered alloys and semimetals, every crystal of over 24 atoms, and those with Pr, Nd or a noble gas.", "properties": {"valence offset": {"bar": "missed, with a mean error in a change of 0.92 eV, against a bar of 0.35 and 1.76 for predicting no change", "least_change_taken_as_resolved": "0.95 eV"}, "conduction offset": {"bar": "missed, with a mean error in a change of 0.70 eV, against a bar of 0.35 and 1.42 for predicting no change", "least_change_taken_as_resolved": "0.95 eV"}}}, "known_limit": "Our DFT code often warns that a k-mesh, which is shifted off Γ, lacks the crystal's symmetry. For 107 bulk crystals with that warning, the HSE06 gaps were within 0.1 eV of VASP's. Its effect on the slabs is untested.", "warnings": ["Nothing tests how far the two crystals would react in time, or whether this interface could be grown. Other faces, endings or oxygen contents can give very different values."], "caution": "Some of these results are doubtful; see the notes after them.", "substrate": {"formula": "PbSe", "space_group": "Fm-3m", "lattice_lengths_A": [6.145, 6.145, 6.145], "face": "(111)", "cells_in_the_ending": 2, "outer_planes_before_relaxing": "Pb, Se₂ at 1.8 Å", "on_the_relaxed_bare_face": "each element's outermost atom lies at a depth of 0.0 Å for Pb and 1.3 Å for Se", "hse06_gap_eV": 0.15, "r2scan_rvv10_gap_without_spin_orbit_coupling_eV": 0.57, "spin_orbit_coupling_included": true, "bare_ionisation_energy_eV": 4.07, "bare_electron_affinity_eV": 3.92}, "film": {"formula": "Mg2Si", "space_group": "Fm-3m", "lattice_lengths_A": [6.322, 6.322, 6.322], "face": "(111)", "cells_in_the_ending": 1, "outer_planes_before_relaxing": "Mg, Si at 0.9 Å, Mg at 1.8 Å", "on_the_relaxed_bare_face": "each element's outermost atom lies at a depth of 0.0 Å for Mg and 0.7 Å for Si", "note": "The lattice lengths are the unstrained crystal's, and the bare levels the strained film's.", "hse06_gap_eV": 0.54, "r2scan_rvv10_gap_without_spin_orbit_coupling_eV": 0.4, "spin_orbit_coupling_included": false, "bare_ionisation_energy_eV": 3.14, "bare_electron_affinity_eV": 2.6}, "fit": "2 cells of Mg₂Si(111) on 2 of PbSe(111), with [10-1] along [1-10], in 32.7 Å² and 70 atoms; the film is strained by −2.8% and −2.8% in the plane and +1.5% along its normal", "values": {"valence_offset_eV": null, "conduction_offset_eV": null, "work_of_separation_J_per_m2": 0.86, "shortest_distance_across_A": 2.64, "interface_dipole_eV": null, "alignment": null}, "standard_errors": {"valence_offset_eV": null, "conduction_offset_eV": null, "interface_dipole_eV": null}, "definitions": {"valence_offset_eV": "The film's valence edge less the substrate's.", "conduction_offset_eV": "The film's conduction edge less the substrate's.", "work_of_separation_J_per_m2": "The energy to part the interface into two relaxed slabs, with the film still strained.", "shortest_distance_across_A": "The shortest distance between an atom of the substrate and one of the film.", "interface_dipole_eV": "How far joining raises the film's levels against the substrate's, from where a common vacuum level puts them.", "standard_errors": "Rough allowances for tied endings, a field in a slab, charge in r²SCAN's bands or a semimetal's gap on the k-mesh. They aren't statistical, and leave out the method's own error."}, "search": ["the learned potential PET-MAD, with D3's dispersion, relaxed 32 placings, and has a work of separation of 0.93 J/m² for this one", "PbSe(111) is made neutral by a partly filled outer plane, and ends, before relaxing and in 2 cells of its face, in Pb, Se₂ at 1.8 Å", "Mg₂Si ends, before relaxing and in one cell of its face, in Mg, Si at 0.9 Å, Mg at 1.8 Å"], "other_endings": [], "bonding": "shortest distance across 2.64 Å (Mg–Se, the film's atom first); contacts within 1.17 times their covalent radii and 0.7 Å of both atoms' shortest: Mg–Se 6.1 per nm² at 2.64–2.74 Å, Mg–Pb 12.2 per nm² at 2.98–3.27 Å", "structure": {"cell_A": [[-2.173, 3.763, 0.0], [-6.518, -3.763, 0.0], [0.0, 0.0, 64.0]], "symbols": "Pb Se Se Pb Pb Se Se Pb Pb Se Se Pb Pb Se Se Pb Pb Se Se Pb Pb Se Se Pb Pb Se Se Pb Mg Si Mg Mg Si Mg Mg Si Mg Mg Si Mg Mg Si Mg Mg Si Mg Mg Si Mg Mg Si Mg Mg Si Mg Mg Si Mg Mg Si Mg Mg Si Mg Mg Si Mg Mg Si Mg", "substrate_atoms": 28, "positions_from_the_learned_potential_A": [[-4.45, 2.45, 7.24], [-4.28, -2.46, 8.74], [-2.26, 1.2, 8.62], [-2.18, 3.75, 10.56], [-4.4, -0.03, 10.42], [-2.12, -1.22, 12.31], [-6.57, -1.28, 12.24], [-4.35, -2.51, 14.06], [-2.17, 1.25, 14.06], [-0.0, -0.0, 15.83], [-4.35, -0.0, 15.83], [-2.17, -1.25, 17.6], [-6.52, -1.25, 17.6], [-4.35, -2.51, 19.38], [-2.17, 1.25, 19.38], [-0.0, -0.0, 21.15], [-4.35, -0.0, 21.15], [-2.17, -1.25, 22.92], [-6.52, -1.25, 22.92], [-4.35, -2.51, 24.7], [-2.17, 1.25, 24.7], [-2.19, 3.75, 26.49], [-4.33, 0.0, 26.49], [-4.27, 2.55, 28.3], [-6.5, -1.25, 28.22], [-6.65, 1.17, 30.06], [-2.08, 1.31, 30.01], [-4.24, 0.04, 31.36], [-8.67, 0.0, 56.76], [-4.32, 2.51, 55.98], [-2.15, 1.26, 54.98], [-4.32, 2.51, 53.2], [-2.15, 1.26, 52.24], [-8.67, 0.0, 51.32], [-2.15, 1.26, 49.5], [-8.67, 0.0, 48.56], [-4.32, 2.51, 47.62], [-8.67, 0.0, 45.79], [-4.32, 2.51, 44.85], [-2.15, 1.26, 43.91], [-4.32, 2.51, 42.09], [-2.15, 1.26, 41.15], [-8.67, 0.0, 40.21], [-2.15, 1.26, 38.38], [-8.68, -0.0, 37.47], [-4.34, 2.5, 36.47], [-2.2, 3.74, 34.73], [-4.32, 2.51, 33.61], [-1.9, 1.41, 32.66], [-4.32, 0.0, 56.76], [-6.49, -1.25, 55.98], [-6.49, 1.26, 54.98], [-6.49, -1.25, 53.2], [-6.49, 1.26, 52.24], [-4.32, 0.0, 51.32], [-6.5, 1.26, 49.5], [-4.32, 0.0, 48.56], [-6.49, -1.25, 47.62], [-4.32, 0.0, 45.79], [-6.49, -1.25, 44.85], [-6.49, 1.26, 43.91], [-6.5, -1.25, 42.09], [-6.49, 1.26, 41.15], [-4.32, 0.0, 40.21], [-6.5, 1.26, 38.38], [-4.31, 0.01, 37.46], [-6.48, -1.24, 36.54], [-4.26, 0.04, 34.68], [-6.46, -1.23, 33.89], [-6.7, 1.14, 32.82]], "relaxed_positions_A": [[-4.45, 2.45, 7.24], [-4.28, -2.46, 8.74], [-2.26, 1.2, 8.62], [-2.18, 3.75, 10.56], [-4.4, -0.03, 10.42], [-2.12, -1.22, 12.31], [-6.57, -1.28, 12.24], [-4.35, -2.51, 14.06], [-2.17, 1.25, 14.06], [0.0, 0.0, 15.83], [-4.35, 0.0, 15.83], [-2.17, -1.25, 17.6], [-6.52, -1.25, 17.6], [-4.35, -2.51, 19.38], [-2.17, 1.25, 19.38], [0.0, 0.0, 21.15], [-4.35, 0.0, 21.15], [-2.17, -1.25, 22.92], [-6.52, -1.25, 22.92], [-4.35, -2.51, 24.7], [-2.17, 1.25, 24.7], [-2.19, 3.75, 26.47], [-4.34, 0.0, 26.47], [-4.29, 2.54, 28.29], [-6.5, -1.25, 28.21], [-6.63, 1.19, 30.03], [-2.09, 1.3, 29.99], [-4.24, 0.05, 31.43], [-8.68, -0.0, 56.79], [-4.33, 2.51, 56.02], [-2.16, 1.25, 55.02], [-4.33, 2.51, 53.23], [-2.16, 1.26, 52.28], [-8.68, 0.0, 51.36], [-2.16, 1.26, 49.53], [-8.68, 0.0, 48.59], [-4.33, 2.51, 47.65], [-8.68, 0.0, 45.83], [-4.33, 2.51, 44.89], [-2.16, 1.26, 43.95], [-4.33, 2.51, 42.12], [-2.16, 1.26, 41.18], [-8.68, 0.0, 40.24], [-2.16, 1.26, 38.42], [-8.69, -0.01, 37.48], [-4.35, 2.5, 36.51], [-2.21, 3.74, 34.74], [-4.33, 2.51, 33.59], [-1.88, 1.42, 32.62], [-4.33, -0.0, 56.79], [-6.5, -1.25, 56.02], [-6.5, 1.25, 55.02], [-6.5, -1.25, 53.23], [-6.5, 1.26, 52.28], [-4.33, 0.0, 51.36], [-6.51, 1.26, 49.53], [-4.33, 0.0, 48.59], [-6.5, -1.25, 47.65], [-4.33, 0.0, 45.83], [-6.5, -1.25, 44.89], [-6.5, 1.26, 43.95], [-6.51, -1.25, 42.12], [-6.5, 1.26, 41.18], [-4.33, 0.0, 40.24], [-6.51, 1.26, 38.42], [-4.32, 0.01, 37.48], [-6.49, -1.25, 36.57], [-4.28, 0.03, 34.7], [-6.47, -1.23, 33.89], [-6.76, 1.11, 32.77]], "largest_force_eV_per_A": 0.01}, "notes_on_the_results": {"warnings": ["PbSe's bare levels, and so the dipole, are those of its partly filled plane, and may be far from a real surface's. So may the line-up, where the crystals hardly bond.", "Spin–orbit coupling may close or invert PbSe's gap, so its edges may be out by a few tenths of an eV.", "The comparison with measurements had no search of the whole zone, and took every spin–orbit shift from r²SCAN, so it doesn't test how the edges of PbSe are found here."], "why_null": "Values of valence_offset_eV, conduction_offset_eV, interface_dipole_eV and alignment that aren't known to be sound are left out."}, "run_times": ["structure search with the learned potential PET-MAD and D3 (70 atoms): 117 s on 16 vCPUs (Intel Xeon).", "r²SCAN+rVV10 potentials and edges of a bulk crystal in our DFT code, 2 runs (2 to 3 atoms): 4 to 5 s each on 16 vCPUs (AMD EPYC).", "HSE06 band edges of a bulk crystal in our DFT code, 2 runs (2 to 3 atoms): 6 to 7 s each on 16 vCPUs (AMD EPYC).", "r²SCAN+rVV10 relaxation of a slab in our DFT code, 3 runs (28 to 70 atoms): 41 to 145 s each on 16 vCPUs (AMD EPYC, Intel Xeon).", "r²SCAN+rVV10 single point of a slab in our DFT code, 3 runs (28 to 70 atoms): 25 to 66 s each on 16 vCPUs (AMD EPYC, Intel Xeon).", "HSE06 band edges of PbSe, at listed points and over the zone, in our DFT code (2 atoms): 9 s on 16 vCPUs (Intel Xeon).", "HSE06 band edges of PbSe over the zone, without and with spin–orbit coupling, each started from r²SCAN, in our DFT code (2 atoms): 41 s on 16 vCPUs (Intel Xeon).", "HSE06 band edges of Mg₂Si, at listed points and over the zone, in our DFT code (3 atoms): 10 s on 16 vCPUs (Intel Xeon)."]}